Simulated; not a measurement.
{"formula": "Ti4Mn3Ga", "space_group": "P4/mmm", "property": "plasma frequency and Fermi velocity", "method": {"name": "r²SCAN", "program": "The DFT code and BoltzTraP2 26.3.1", "known_error": "In our tests on 28 metals, its plasma frequencies missed the measured ones by 13% in the median and were mostly too high, most of all in the magnets Fe and FeSn, at 1.7 and 2.6 times the measured."}, "notes": ["BoltzTraP2 interpolated the bands from 180 irreducible k-points. The sums over the Fermi surface are at 300 K, without spin–orbit coupling. The plasma frequency is Drude's, unscreened. All electrons are taken to have one mean free path λ, which isn't calculated. Correlations that make electrons heavier are left out.", "These are the figures of the magnetic order that is given, and can change much with that order.", "The remaining notes are on the crystal's structure and ground state.", "r²SCAN can give a metal moments that are too large, or that the real one lacks, and can choose the wrong order."], "caution": "The crystal's structure or ground state is in some doubt; see the notes after the results.", "structure": {"cell": {"a": 3.045, "c": 12.17}, "sites": [["Ti", "2g", 0, 0, 0.1321], ["Ti", "2g", 0, 0, 0.3631], ["Mn", "1c", 0.5, 0.5, 0], ["Mn", "2h", 0.5, 0.5, 0.2518], ["Ga", "1d", 0.5, 0.5, 0.5]], "relaxed_in": "r²SCAN", "starting_structure": "a guess, made by putting other elements into another crystal's structure, and relaxing or resizing it with learned potentials"}, "values": {"plasma_frequency_eV": 3.2, "rms_fermi_velocity_1e5_m_per_s": 3.42, "resistivity_times_mean_free_path_1e-16_ohm_m2": 17.8, "lowest_plasma_frequency_eV": 2.19, "highest_plasma_frequency_eV": 3.6, "resistivity_times_mean_free_path_along_best_axis_1e-16_ohm_m2": 13.7, "resistivity_times_mean_free_path_along_worst_axis_1e-16_ohm_m2": 45.6, "spin_polarisation_of_current_percent": -7}, "ground_state": {"method": "r²SCAN", "program": "dft", "energy_above_hull_meV_per_atom": 7, "magnetic_order": "ferrimagnetic", "kind_of_order_is_decided_in_this_method": false}, "notes_on_the_results": {"notes": ["The plasma frequency is 3.60 eV in the ab plane and 2.19 along c, with a root mean square of 3.20.", "The resistivity times λ is 13.7 × 10⁻¹⁶ Ω m² in the ab plane and 45.6 along c, with a harmonic mean of 17.8.", "The mean plasma frequency is 2.18 eV for the majority spin and 2.34 eV for the minority spin, which add in squares. In these sums the two spins have 0.11 and 0.36 states per eV and atom, with root-mean-square velocities of 4.80 and 2.86 × 10⁵ m/s. With one relaxation time, the current's spin polarisation is 7%, in favour of the minority spin.", "The remaining notes are on the crystal's structure and ground state.", "The magnetic order is undecided, since the lowest states are too close to rank with confidence."]}, "run_times": {"this_property": ["r²SCAN single point with band energies, 3 runs (8 atoms, 768 k-points, spin-polarised): from 12 s (bands at 84 k-points) to 23 s (bands at 320 k-points) on 16 vCPUs (AMD EPYC), summing to 52 s.", "BoltzTraP2, band interpolation and Boltzmann transport, 2 runs (8 atoms, 14 bands): 6 s (84 irreducible k-points) and 7 s (180 irreducible k-points) on 4 vCPUs (AMD EPYC).", "Together these used 15 vCPU-minutes."]}}